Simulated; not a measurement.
{"formula": "Ca6InN5", "space_group": "P6_3/mcm", "property": "elastic stiffness", "method": {"name": "r²SCAN, from the stresses under strains of about 1% with the atoms relaxed, at 0 K", "program": "dft", "known_error": "In our tests of r²SCAN on semiconductors and insulators without moments, the bulk modulus was typically 6% from the measured one (167 crystals), and the shear modulus 4%, mostly too high (57)."}, "notes": ["The constants are the independent ones, in Voigt's notation, with x along a and y in the plane of a and b."], "values": {"bulk_modulus_GPa": null, "shear_modulus_GPa": null, "young_modulus_GPa": null, "poisson_ratio": null, "elastically_stable": false, "elastic_constants_GPa": {"C11": 113, "C12": 74.5, "C13": 22.7, "C33": 148, "C44": -16.3}, "density_g_per_cm3": 3.18}, "structure": {"cell": {"a": 6.464, "c": 12.29}, "sites": [["Ca", "12k", 0.4187, 0, 0.121], ["In", "2a", 0, 0, 0.25], ["N", "4d", "1/3", "2/3", 0], ["N", "6g", 0.6831, 0, 0.25]], "relaxed_in": "r²SCAN", "starting_structure": "a guess, made by putting other elements into another crystal's structure, and relaxing or resizing it with learned potentials"}, "ground_state": {"method": "r²SCAN", "program": "dft", "energy_above_hull_meV_per_atom": 70, "magnetic_order": "none"}, "notes_on_the_results": {"notes": ["The crystal is mechanically unstable, and has no moduli: the strain ε₄ lowers its energy.", "The remaining notes are on the crystal's structure and ground state.", "At its size, the gap in r²SCAN is typically 20 to 40% too narrow, by our tests, and can be under half the real one."]}, "run_times": {"this_property": ["r²SCAN relaxation in a fixed cell for the elastic constants, 5 runs (24 atoms, 196 k-points): from 13 s (2 steps) to 70 s (5 steps) on 16 vCPUs, summing to 3.2 min.", "r²SCAN single point for the elastic constants (24 atoms, 196 k-points): 10 s on 16 vCPUs (AMD EPYC).", "Together these used 54 vCPU-minutes."]}}